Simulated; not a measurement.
{"formula": "Cs2AgGdBr6", "space_group": "Fm-3m", "property": "orbital make-up of the electronic states", "method": {"name": "r²SCAN+rVV10, with Löwdin's projections of the states", "program": "our DFT code", "known_error": "In our tests on 61 crystals, our DFT code and VASP agreed within 0.05 eV on a centre and 1 point on a share nine times in ten, but another choice of orbitals often changes a share by 10 to 60% of itself, and typically moves a centre by 0.1 eV, or by 0.3 for an early metal's d and 0.7 for a metal's p."}, "notes": ["Our DFT code projects the states on free atoms' orbitals, made orthogonal by Löwdin's method, and our own script averages over energy, so counts and shares are approximate.", "A shell's centre is the mean energy of the middle 80% of its filled states, over all its element's atoms, and its marks are the means around their 10% and 90% points. Its count includes its share of the bonds, so a formally empty shell has one too.", "r²SCAN puts Gd's filled 4f states about 3 eV too high, and its empty ones too low.", "Energies are from the valence-band top, and states are counted down to −12 eV, or −17 for Cs 5p, Gd 5d and Br 4p. A shell may have gaps between its marks, so its centre is a mean and needn't be a level. Weight in a distant band can pull a mark far out, and the centre too.", "The shares of the highest filled and the lowest empty state are means over any states that are degenerate with them. Those within 0.3 eV can differ, since a flatter band nearby can outweigh that state.", "The rest of the states lies in shells that aren't named, such as most elements' outer s, or in no orbital, as between the atoms. Most metals' empty p shells aren't projected on, so their neighbours' counts and shares take in part of that weight.", "The empty d shell of Cs isn't projected on, so the other atoms' shares take in part of that weight.", "The d shell of Gd is wide enough to take in part of the neighbours' states, so its weight in the filled states can be too high.", "These states are calculated without spin–orbit coupling, which would split Br 4p, Cs 5p and Gd 4f.", "The remaining notes are on the crystal's structure and ground state.", "The gap of a halide in r²SCAN+rVV10 is typically 25 to 35% too narrow, by our tests.", "r²SCAN+rVV10 can choose the wrong magnetic order, or give one to a crystal that really has none."], "caution": "The crystal's structure or ground state is in some doubt; see the notes after the results.", "values": {"filled_shells": {"Cs 5p": {"electrons_per_atom": 6.0, "centre_eV": -7.29, "lower_mark_eV": -7.3, "upper_mark_eV": -7.2}, "Ag 4d": {"electrons_per_atom": 9.9, "centre_eV": -1.97, "lower_mark_eV": -3.3, "upper_mark_eV": -0.4}, "Gd 5d": {"electrons_per_atom": 1.8, "centre_eV": null, "lower_mark_eV": null, "upper_mark_eV": -1.1}, "Gd 4f": {"electrons_per_atom": 7.1, "centre_eV": -4.23, "lower_mark_eV": -4.3, "upper_mark_eV": -4.1}, "Br 4p": {"electrons_per_atom": 5.5, "centre_eV": -1.88, "lower_mark_eV": -3.3, "upper_mark_eV": -0.8}}, "shares_within_0.3_eV_of_the_valence_band_top_percent": {"Br 4p": 54, "Ag 4d": 40, "Gd 5d": 2, "Gd 4f": 1, "the rest": 3}, "shares_within_0.3_eV_of_the_conduction_band_bottom_percent": {"Gd 4f": 98, "Br 4p": 1, "the rest": 1}, "shares_of_the_highest_filled_state_percent": {"Br 4p": 60, "Ag 4d": 37, "Gd 4f": 1, "the rest": 2}, "shares_of_the_lowest_empty_state_percent": {"Gd 4f": 99, "the rest": 1}, "other_spins_edge_below_the_valence_band_top_eV": 0.05, "other_spins_edge_above_the_conduction_band_bottom_eV": 0.89, "top_and_bottom_have_opposite_spins": true}, "structure": {"cell": {"a": 11.203}, "sites": [["Cs", "8c", 0.25, 0.25, 0.25], ["Ag", "4a", 0, 0, 0], ["Gd", "4b", 0.5, 0.5, 0.5], ["Br", "24e", 0.2505, 0, 0]], "relaxed_in": "r²SCAN+rVV10", "starting_structure": "a guess, made by putting other elements into another crystal's structure, and relaxing or resizing it with learned potentials"}, "ground_state": {"method": "r²SCAN+rVV10", "program": "our DFT code", "energy_above_hull_meV_per_atom": 0, "magnetic_order": "ferromagnetic", "kind_of_order_is_decided_in_this_method": false}, "notes_on_the_results": {"notes": ["Part of Gd 5d lies far down, among the s bands, which pull its lower mark down to −14.1 eV, and can pull its centre too, which comes out at −3.69 eV, so neither is given as a value.", "The highest energy at which Cs 5p holds most of the states is −7.24 eV, and the next band begins 2.90 eV above that.", "The remaining notes are on the crystal's structure and ground state.", "The magnetic order is undecided, since the lowest states are too close to rank with confidence. The spins lie 7.9 Å or more apart and hardly couple, so they would be paramagnetic at all but the lowest temperatures."]}, "run_times": {"this_property": ["Our DFT code, r²SCAN+rVV10 single point with density of states (10 atoms, 4×4×4 k-mesh, 9×9×9 k-mesh for the density of states, spin-polarised): 45 s on 16 vCPUs (Intel Xeon)."]}}